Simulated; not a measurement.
{"material": "P6₃/mmc Mg(10-10) on Ia-3 Dy₂O₃(110)", "family": "metals on semiconductors and insulators", "design": {"substrate": "Dy2O3", "film": "Mg", "fit": 1}, "method": "One abrupt interface between two stoichiometric slabs in vacuum, at 0 K, with the film strained to the substrate. Indices are on the axes of each space group's standard setting. Each crystal was relaxed beforehand in r²SCAN+rVV10 in VASP. The learned potential PET-MAD ranked its faces and endings, and with D3 chose the arrangement, and but for magnetic metals and some other magnets set the film's thinning and inner displacements and each slab's far face, which DFT holds as they are. r²SCAN+rVV10 in our DFT code (PAW, 480 eV, dipole correction) relaxed up to 6 Å on each side of the interface, and the same atoms of each slab alone, for up to three pairs of endings. The values are those of the pair with the highest work of separation less the cost of its two cuts, which is the potential's less what the bare slabs gain in DFT. Band edges are those of the unstrained bulk crystals in HSE06, plus any spin–orbit shift from r²SCAN in VASP, lined up by the atoms' potentials in each slab's middle, and followed to the interface along any field there.", "check_against_measurements": {"summary": "The barriers were compared with published measurements on 249 pairs, whatever face was measured and with a pair's two barriers related by its measured gap, and were 0.45 eV off for electrons and 0.53 for holes (root mean square), with the largest misses on wide gaps. Their differences between two substrates under one metal beat predicting none, though for electrons only narrowly without the gaps of over 5 eV, but those between two metals on one substrate didn't: they were 0.44 eV off against 0.38, though 70% of those measured at 0.2 eV or more had the right sign. The works were compared with those of 62 pairs, mostly from liquid drops on ceramics or glass and then raised by 28% (the median by which the solid metals' calculated surface energies exceed their liquids' measured surface tensions), and were 0.76 J/m² too high on average, most of all on nitrides, SiC and diamond, and their differences were worse than predicting none (1.04 against 0.54 J/m²). The dipole is unchecked. Where two metals' barriers were calculated to differ by 0.65 eV or more, the measured difference was typically a third of that, so a ranking of metals is the calculation's, and may not hold in real contacts. The 25 electron barriers that were calculated at 0.6 eV or less, with 1.5 eV or more for holes, were 0.5 eV too low on average. About a fifth of the library was added after this comparison: most of its magnets, ordered alloys and semimetals, every crystal of over 24 atoms, and those with Pr, Nd or a noble gas. Eleven electron barriers with those metals, seven of them Cr's, were then 0.77 eV off, or 0.43 without Cr on BN, which was 2.2 eV too low. Three more were stopped unfinished.", "properties": {"electron barrier": {"bar": "missed, with an error in a change of substrate of 0.63 eV, against a bar of 0.40 and 1.31 for predicting no change", "least_change_taken_as_resolved": "0.65 eV"}, "hole barrier": {"bar": "missed, with an error in a change of substrate of 0.80 eV, against a bar of 0.40 and 1.71 for predicting no change", "least_change_taken_as_resolved": "0.8 eV"}}, "failed": {"a barrier's change between two metals on one substrate": "an error of 0.44 eV, against a bar of 0.40 and 0.38 for predicting no change", "work of separation": "an error in a change of 1.04 J/m², against a bar of 0.45 and 0.54 for predicting no change"}}, "known_limit": "Against measurements of liquid metals on crystals with a gap, this method's works of separation did worse than predicting no change. They are those of ideal, clean faces, and can be many times the measured ones, above all on diamond, SiC and nitrides. Where our DFT code holds a lanthanide's 4f shell in the core, it uses pslibrary's PAW files with an added f projector. That projector was set by agreement with VASP, so a repeat in VASP isn't wholly independent.", "warnings": ["The 4f electrons of Dy are held in the core, as for a trivalent atom, by pslibrary's PAW files with an added f projector that was set by agreement with VASP.", "Only those faces of Dy₂O₃ that have small cells were tried, so it may have one of lower energy.", "Nothing tests how far the two crystals would react in time, or whether this interface could be grown. Other faces, endings or oxygen contents can give very different values."], "caution": "Some of these results are doubtful; see the notes after them.", "substrate": {"formula": "Dy2O3", "space_group": "Ia-3", "lattice_lengths_A": [10.57, 10.57, 10.57], "face": "(110)", "cells_in_the_ending": 1, "outer_planes_before_relaxing": "Dy₃O₃, DyO₃ at 0.4 Å, DyO₃ at 1.9 Å, Dy₃O₂ at 2.2 Å", "on_the_relaxed_bare_face": "each element's outermost atom lies at a depth of 0.0 Å for O and 0.0 Å for Dy", "hse06_gap_eV": 5.49, "r2scan_rvv10_gap_without_spin_orbit_coupling_eV": 4.43, "spin_orbit_coupling_included": true, "bare_ionisation_energy_eV": 5.86, "bare_electron_affinity_eV": 0.37}, "film": {"formula": "Mg", "space_group": "P6_3/mmc", "lattice_lengths_A": [3.142, 3.142, 5.236], "face": "(10-10)", "cells_in_the_ending": 1, "outer_planes_before_relaxing": "Mg, Mg at 0.9 Å, Mg at 2.7 Å", "note": "The lattice lengths are the unstrained crystal's, and the bare levels the strained film's.", "bare_work_function_eV": 3.76}, "fit": "10 cells of Mg(10-10) on 2 of Dy₂O₃(110), with [0001] along [001], in 158.0 Å² and 300 atoms; the film is strained by +0.9% and −4.8% in the plane and +1.6% along its normal", "values": {"electron_barrier_eV": 1.05, "hole_barrier_eV": 4.44, "work_of_separation_J_per_m2": 1.29, "shortest_distance_across_A": 1.99, "interface_dipole_eV": 2.34}, "standard_errors": {"work_of_separation_J_per_m2": 0.01, "electron_barrier_eV": 0.04, "hole_barrier_eV": 0.04, "interface_dipole_eV": 0.06}, "definitions": {"electron_barrier_eV": "The substrate's conduction edge less the Fermi level.", "hole_barrier_eV": "The Fermi level less the substrate's valence edge.", "work_of_separation_J_per_m2": "The energy to part the interface into two relaxed slabs, with the film still strained.", "shortest_distance_across_A": "The shortest distance between an atom of the substrate and one of the film.", "interface_dipole_eV": "How far joining raises the film's levels against the substrate's, from where a common vacuum level puts them.", "standard_errors": "Rough allowances for tied endings, a field in a slab, charge in r²SCAN's bands or a semimetal's gap on the k-mesh. They aren't statistical, and leave out the method's own error."}, "search": ["the learned potential PET-MAD, with D3's dispersion, relaxed 32 placings of 2 pairs of endings, and has a work of separation of 1.41 J/m² for this one", "Dy₂O₃ ends, before relaxing and in one cell of its face, in Dy₃O₃, DyO₃ at 0.4 Å, DyO₃ at 1.9 Å, Dy₃O₂ at 2.2 Å", "Mg ends, before relaxing and in one cell of its face, in Mg, Mg at 0.9 Å, Mg at 2.7 Å", "the potential has no spin, and was given Y in place of Dy"], "other_endings": ["in the same DFT with Dy₂O₃ ending in DyO₃, Dy₃O₂ at 0.4 Å, O at 0.6 Å, Dy₃O₃ at 2.1 Å, which ranks 0.02 J/m² behind: electron barrier 0.97 eV, hole barrier 4.52 eV, dipole +2.21 eV and work of separation 1.27 J/m², with a bare ionisation energy of 6.06 eV for Dy₂O₃ and Mg–O nearest across (its joined cell's furthest atom, of Mg, moved 1.10 Å; less sure, for a field in a slab)", "another pair of endings ties with the first, in this ranking or in the potential's alone, so its values could have come first"], "bonding": "shortest distance across 1.99 Å (Mg–O, the film's atom first); contacts within 1.17 times their covalent radii and 0.7 Å of both atoms' shortest: Mg–O 7.6 per nm² at 1.99–2.13 Å, Mg–Dy 8.9 per nm² at 3.27–3.87 Å", "structure": {"cell_A": [[6.102, 8.63, 0.0], [-12.205, 8.63, 0.0], [0.0, 0.0, 44.8]], "symbols": "O Dy O O Dy Dy O O Dy O Dy O O O Dy Dy O O O Dy O Dy O O Dy Dy O O Dy O Dy O O O Dy Dy O O O Dy O Dy O O Dy Dy O O Dy O Dy O O O Dy Dy O O O Dy O Dy O O Dy Dy O O Dy O Dy O O O Dy Dy O O O Dy O Dy O O Dy Dy O O Dy O Dy O O O Dy Dy O O O Dy O Dy O O Dy Dy O O Dy O Dy O O O Dy Dy O O O Dy O Dy O O Dy Dy O O Dy O Dy O O O Dy Dy O O O Dy O Dy O O Dy Dy O O Dy O Dy O O O Dy Dy O O O Dy O Dy O O Dy Dy O O Dy O Dy O O O Dy Dy O O O Dy O Dy O O Dy Dy O O Dy O Dy O O O Dy Dy O O O Dy Mg Mg Mg Mg Mg Mg Mg Mg Mg Mg Mg Mg Mg Mg Mg Mg Mg Mg Mg Mg Mg Mg Mg Mg Mg Mg Mg Mg Mg Mg Mg Mg Mg Mg Mg Mg Mg Mg Mg Mg Mg Mg Mg Mg Mg Mg Mg Mg Mg Mg Mg Mg Mg Mg Mg Mg Mg Mg Mg Mg Mg Mg Mg Mg Mg Mg Mg Mg Mg Mg Mg Mg Mg Mg Mg Mg Mg Mg Mg Mg Mg Mg Mg Mg Mg Mg Mg Mg Mg Mg Mg Mg Mg Mg Mg Mg Mg Mg Mg Mg", "substrate_atoms": 200, "positions_from_the_learned_potential_A": [[0.85, 4.25, 6.75], [-7.9, 8.84, 6.94], [-8.38, 10.96, 6.81], [-5.56, 14.55, 6.97], [1.54, 2.22, 7.12], [4.6, 6.52, 7.15], [2.44, 6.97, 7.01], [-3.71, 10.58, 7.32], [-1.24, 4.16, 7.3], [-9.94, 8.65, 7.36], [1.72, 5.34, 8.46], [5.24, 7.82, 8.7], [-6.96, 9.44, 8.76], [-8.17, 13.85, 8.74], [-7.8, 11.62, 8.85], [-1.71, 7.25, 8.78], [-5.61, 12.01, 9.0], [2.08, 3.1, 9.04], [-0.47, 5.39, 9.0], [-4.74, 9.89, 9.1], [-0.73, 8.53, 10.41], [4.37, 6.62, 10.53], [2.05, 6.43, 10.49], [-0.46, 2.31, 10.68], [-1.51, 4.32, 10.75], [-7.63, 8.63, 10.76], [-5.63, 14.96, 10.82], [-8.16, 10.84, 10.98], [-10.47, 10.65, 10.98], [-5.36, 8.7, 11.07], [-1.33, 7.41, 12.38], [-5.63, 11.86, 12.45], [-8.16, 14.2, 12.46], [-0.47, 5.25, 12.54], [1.72, 5.67, 12.62], [-4.38, 9.99, 12.62], [2.05, 3.46, 12.69], [0.85, 7.83, 12.77], [-11.35, 9.44, 12.78], [-7.82, 12.01, 12.86], [3.9, 8.62, 14.17], [-4.77, 13.08, 14.24], [-2.32, 6.71, 14.25], [-8.43, 10.47, 14.4], [4.58, 6.47, 14.49], [1.53, 2.16, 14.49], [-0.73, 2.48, 14.57], [2.32, 6.24, 14.72], [1.72, 8.49, 14.73], [-6.95, 12.95, 14.81], [-4.38, 9.57, 16.11], [2.2, 3.51, 16.19], [-0.85, 5.11, 16.2], [-11.21, 9.49, 16.28], [-1.72, 7.27, 16.35], [-7.82, 11.59, 16.35], [0.47, 7.7, 16.43], [5.11, 7.37, 16.51], [-6.58, 9.72, 16.52], [1.33, 5.53, 16.6], [-6.83, 12.86, 17.9], [1.33, 2.3, 17.98], [-4.05, 10.74, 17.99], [2.58, 6.61, 18.13], [-7.63, 8.63, 18.22], [-1.53, 4.32, 18.22], [-8.68, 10.65, 18.31], [-2.05, 6.52, 18.45], [-7.43, 14.96, 18.46], [0.73, 4.4, 18.54], [-7.45, 11.72, 19.86], [0.48, 7.56, 19.97], [-11.19, 9.88, 19.99], [-6.6, 9.56, 20.08], [-4.39, 9.97, 20.04], [1.71, 5.67, 20.07], [5.11, 7.76, 20.2], [-5.26, 12.14, 20.25], [-8.32, 13.73, 20.27], [-1.72, 7.7, 20.28], [0.87, 4.29, 21.69], [-7.82, 8.75, 21.8], [-8.4, 11.01, 21.87], [-5.41, 14.8, 21.94], [-10.67, 10.76, 22.04], [4.53, 6.43, 21.95], [2.29, 6.79, 22.08], [-3.75, 10.52, 22.16], [-1.34, 4.19, 22.16], [-10.03, 8.59, 22.41], [1.64, 5.22, 23.58], [5.12, 7.76, 23.73], [-6.88, 9.34, 23.81], [-8.28, 13.77, 23.71], [-7.79, 11.62, 23.96], [-1.67, 7.33, 23.74], [-5.52, 11.91, 23.87], [1.94, 3.04, 24.07], [-0.58, 5.42, 24.0], [-4.75, 9.76, 23.92], [-2.2, 12.88, 6.75], [1.26, 8.84, 6.94], [0.77, 10.96, 6.81], [-2.51, 5.92, 6.97], [-1.51, 10.85, 7.12], [-4.55, 6.52, 7.15], [-6.71, 6.97, 7.01], [-0.66, 1.95, 7.32], [-4.29, 12.79, 7.3], [-0.79, 8.65, 7.36], [-7.43, 5.34, 8.46], [-3.91, 7.82, 8.7], [2.19, 9.44, 8.76], [-5.12, 5.22, 8.74], [1.35, 11.62, 8.85], [-4.76, 15.88, 8.78], [-2.56, 3.38, 9.0], [-0.97, 11.73, 9.04], [-3.52, 14.02, 9.0], [-1.69, 1.25, 9.1], [-9.89, 8.53, 10.41], [-4.78, 6.62, 10.53], [-7.1, 6.43, 10.49], [-3.51, 10.94, 10.68], [-4.56, 12.95, 10.75], [1.52, 8.63, 10.76], [-2.58, 6.33, 10.82], [1.0, 10.84, 10.98], [-1.32, 10.65, 10.98], [3.79, 8.7, 11.07], [-10.48, 7.41, 12.38], [-2.58, 3.23, 12.45], [-5.11, 5.57, 12.46], [-3.53, 13.88, 12.54], [-7.43, 5.67, 12.62], [-1.33, 1.36, 12.62], [-1.0, 12.09, 12.69], [-8.3, 7.83, 12.77], [-2.2, 9.44, 12.78], [-4.77, 3.38, 12.86], [-5.25, 8.62, 14.17], [-1.72, 4.45, 14.24], [-5.38, 15.34, 14.25], [0.73, 10.47, 14.4], [-4.58, 6.47, 14.49], [-1.53, 10.79, 14.49], [-3.78, 11.11, 14.57], [-6.83, 6.24, 14.72], [-7.43, 8.49, 14.73], [-3.9, 4.32, 14.81], [-1.33, 0.94, 16.11], [-0.85, 12.14, 16.19], [-3.9, 13.74, 16.2], [-2.05, 9.49, 16.28], [-4.77, 15.9, 16.35], [1.33, 11.59, 16.35], [-8.68, 7.7, 16.43], [-4.05, 7.37, 16.51], [2.58, 9.72, 16.52], [-1.72, 14.16, 16.6], [-3.78, 4.23, 17.9], [-1.72, 10.93, 17.98], [-1.0, 2.11, 17.99], [-6.58, 6.61, 18.13], [1.53, 8.63, 18.22], [-4.58, 12.95, 18.22], [0.47, 10.65, 18.31], [-5.11, 15.15, 18.45], [-4.38, 6.33, 18.46], [-2.32, 13.03, 18.54], [1.72, 11.73, 19.83], [-8.68, 7.56, 19.99], [-2.05, 9.88, 19.95], [2.58, 9.56, 20.05], [-1.32, 1.34, 20.06], [-7.43, 5.68, 20.08], [-4.05, 7.78, 20.19], [-2.19, 3.51, 20.25], [-5.25, 5.11, 20.28], [-4.78, 16.31, 20.33], [-2.19, 12.95, 21.68], [1.35, 8.77, 21.75], [0.75, 11.02, 21.74], [-2.3, 6.2, 21.89], [-1.5, 10.81, 21.93], [-4.58, 6.46, 21.95], [-6.83, 6.78, 22.08], [-0.72, 1.9, 22.21], [-4.39, 12.8, 22.17], [-0.84, 8.66, 22.31], [-1.34, 13.87, 23.6], [-3.87, 7.7, 23.78], [2.16, 9.46, 23.8], [-5.14, 5.17, 23.69], [1.34, 11.66, 23.79], [-4.84, 15.86, 23.83], [-2.56, 3.38, 23.81], [-0.97, 11.66, 23.96], [-3.56, 14.01, 23.98], [4.31, 9.84, 23.96], [-11.78, 8.69, 38.05], [-5.98, 14.3, 37.2], [-10.56, 7.83, 35.32], [-4.76, 13.44, 34.37], [-11.78, 8.69, 32.56], [-5.98, 14.3, 31.59], [-10.61, 7.77, 29.73], [-4.72, 13.27, 28.97], [-5.95, 17.15, 26.98], [-6.17, 14.09, 26.78], [-8.73, 13.01, 38.05], [-9.03, 9.99, 37.2], [-7.51, 12.14, 35.32], [-7.81, 9.13, 34.37], [-8.73, 13.01, 32.56], [-9.03, 9.99, 31.59], [-7.53, 12.12, 29.83], [-7.85, 8.98, 28.93], [-8.88, 12.84, 27.16], [-9.3, 9.63, 26.51], [-2.01, 1.79, 38.05], [3.78, 7.4, 37.2], [-0.8, 0.92, 35.32], [-7.2, 15.17, 34.37], [-2.01, 1.79, 32.56], [3.78, 7.4, 31.59], [-0.83, 0.94, 29.82], [-7.34, 15.16, 29.03], [-2.0, 1.9, 27.15], [4.14, 6.62, 25.1], [1.04, 6.1, 38.05], [0.73, 3.08, 37.2], [2.26, 5.24, 35.32], [-10.25, 10.85, 34.37], [1.04, 6.1, 32.56], [0.73, 3.08, 31.59], [2.21, 5.25, 29.83], [-10.35, 10.79, 28.92], [1.09, 6.14, 26.88], [0.9, 2.82, 25.79], [-4.46, 3.51, 38.05], [1.34, 9.12, 37.2], [-3.24, 2.65, 35.32], [2.56, 8.26, 34.37], [-4.46, 3.51, 32.56], [1.34, 9.13, 31.59], [-3.23, 2.7, 29.81], [2.57, 8.3, 28.65], [-4.61, 3.32, 27.1], [1.49, 8.88, 25.63], [-1.4, 7.83, 38.05], [-1.71, 4.81, 37.2], [-0.19, 6.97, 35.32], [-0.49, 3.95, 34.37], [-1.4, 7.83, 32.56], [-1.71, 4.81, 31.59], [-0.21, 6.95, 29.73], [-0.44, 4.03, 28.62], [-1.35, 7.92, 26.99], [-1.73, 4.42, 25.36], [-6.9, 5.24, 38.05], [-1.1, 10.85, 37.2], [-5.68, 4.38, 35.32], [0.12, 9.99, 34.37], [-6.9, 5.24, 32.56], [-1.1, 10.85, 31.59], [-5.63, 4.44, 29.79], [0.1, 9.94, 28.8], [-6.82, 5.36, 27.05], [-1.29, 10.88, 25.73], [-3.85, 9.56, 38.05], [-4.15, 6.53, 37.2], [-2.63, 8.69, 35.32], [-2.93, 5.67, 34.37], [-3.85, 9.56, 32.56], [-4.15, 6.54, 31.59], [-2.62, 8.67, 29.75], [-2.97, 5.63, 28.29], [-3.79, 9.69, 27.03], [-4.53, 6.38, 25.21], [-9.34, 6.97, 38.05], [-3.54, 12.58, 37.2], [-8.12, 6.1, 35.32], [-2.32, 11.72, 34.37], [-9.34, 6.97, 32.56], [-3.54, 12.58, 31.59], [-8.1, 6.08, 29.81], [-2.21, 11.78, 28.66], [-9.46, 6.69, 27.01], [-4.25, 12.67, 25.32], [-6.29, 11.28, 38.05], [-6.59, 8.26, 37.2], [-5.07, 10.42, 35.32], [-5.37, 7.4, 34.37], [-6.29, 11.28, 32.56], [-6.59, 8.26, 31.59], [-5.05, 10.37, 29.84], [-5.31, 7.49, 28.61], [-6.45, 11.02, 27.16], [-7.03, 8.3, 25.59]], "relaxed_positions_A": [[0.85, 4.25, 6.75], [-7.9, 8.84, 6.94], [-8.38, 10.96, 6.81], [-5.56, 14.55, 6.97], [1.54, 2.22, 7.12], [4.6, 6.52, 7.15], [2.44, 6.97, 7.01], [-3.71, 10.58, 7.32], [-1.24, 4.16, 7.3], [-9.94, 8.65, 7.36], [1.72, 5.34, 8.46], [5.24, 7.82, 8.7], [-6.96, 9.44, 8.76], [-8.17, 13.85, 8.74], [-7.8, 11.62, 8.85], [-1.71, 7.25, 8.78], [-5.61, 12.01, 9.0], [2.08, 3.1, 9.04], [-0.47, 5.39, 9.0], [-4.74, 9.89, 9.1], [-0.73, 8.53, 10.41], [4.37, 6.62, 10.53], [2.05, 6.43, 10.49], [-0.46, 2.31, 10.68], [-1.51, 4.32, 10.75], [-7.63, 8.63, 10.76], [-5.63, 14.96, 10.82], [-8.16, 10.84, 10.98], [-10.47, 10.65, 10.98], [-5.36, 8.7, 11.07], [-1.33, 7.41, 12.38], [-5.63, 11.86, 12.45], [-8.16, 14.2, 12.46], [-0.47, 5.25, 12.54], [1.72, 5.67, 12.62], [-4.38, 9.99, 12.62], [2.05, 3.46, 12.69], [0.85, 7.83, 12.77], [-11.35, 9.44, 12.78], [-7.82, 12.01, 12.86], [3.9, 8.62, 14.17], [-4.77, 13.08, 14.24], [-2.32, 6.71, 14.25], [-8.43, 10.47, 14.4], [4.58, 6.47, 14.49], [1.53, 2.16, 14.49], [-0.73, 2.48, 14.57], [2.32, 6.24, 14.72], [1.72, 8.49, 14.73], [-6.95, 12.95, 14.81], [-4.38, 9.57, 16.11], [2.2, 3.51, 16.19], [-0.85, 5.11, 16.2], [-11.21, 9.49, 16.28], [-1.72, 7.27, 16.35], [-7.82, 11.59, 16.35], [0.47, 7.7, 16.43], [5.11, 7.37, 16.51], [-6.58, 9.72, 16.52], [1.33, 5.53, 16.6], [-6.83, 12.86, 17.9], [1.33, 2.3, 17.98], [-4.05, 10.74, 17.99], [2.58, 6.61, 18.13], [-7.63, 8.63, 18.22], [-1.53, 4.32, 18.22], [-8.68, 10.65, 18.31], [-2.05, 6.52, 18.45], [-7.43, 14.96, 18.46], [0.73, 4.4, 18.54], [-7.45, 11.71, 19.88], [0.48, 7.56, 19.93], [-11.19, 9.88, 19.96], [-6.6, 9.56, 20.05], [-4.39, 9.98, 20.06], [1.72, 5.68, 20.09], [5.11, 7.77, 20.16], [-5.27, 12.14, 20.23], [-8.32, 13.74, 20.24], [-1.72, 7.71, 20.3], [0.88, 4.3, 21.66], [-7.83, 8.76, 21.79], [-8.39, 11.02, 21.83], [-5.4, 14.81, 21.92], [-10.66, 10.77, 22.04], [4.53, 6.45, 21.95], [2.29, 6.79, 22.03], [-3.74, 10.53, 22.14], [-1.33, 4.2, 22.15], [-10.03, 8.6, 22.36], [1.65, 5.24, 23.57], [5.14, 7.78, 23.68], [-6.86, 9.36, 23.74], [-8.27, 13.79, 23.66], [-7.79, 11.63, 23.93], [-1.68, 7.33, 23.74], [-5.53, 11.92, 23.82], [1.98, 3.08, 24.01], [-0.58, 5.45, 23.93], [-4.75, 9.78, 23.91], [-2.2, 12.88, 6.75], [1.26, 8.84, 6.94], [0.77, 10.96, 6.81], [-2.51, 5.92, 6.97], [-1.51, 10.85, 7.12], [-4.55, 6.52, 7.15], [-6.71, 6.97, 7.01], [-0.66, 1.95, 7.32], [-4.29, 12.79, 7.3], [-0.79, 8.65, 7.36], [-7.43, 5.34, 8.46], [-3.91, 7.82, 8.7], [2.19, 9.44, 8.76], [-5.12, 5.22, 8.74], [1.35, 11.62, 8.85], [-4.76, 15.88, 8.78], [-2.56, 3.38, 9.0], [-0.97, 11.73, 9.04], [-3.52, 14.02, 9.0], [-1.69, 1.25, 9.1], [-9.89, 8.53, 10.41], [-4.78, 6.62, 10.53], [-7.1, 6.43, 10.49], [-3.51, 10.94, 10.68], [-4.56, 12.95, 10.75], [1.52, 8.63, 10.76], [-2.58, 6.33, 10.82], [1.0, 10.84, 10.98], [-1.32, 10.65, 10.98], [3.79, 8.7, 11.07], [-10.48, 7.41, 12.38], [-2.58, 3.23, 12.45], [-5.11, 5.57, 12.46], [-3.53, 13.88, 12.54], [-7.43, 5.67, 12.62], [-1.33, 1.36, 12.62], [-1.0, 12.09, 12.69], [-8.3, 7.83, 12.77], [-2.2, 9.44, 12.78], [-4.77, 3.38, 12.86], [-5.25, 8.62, 14.17], [-1.72, 4.45, 14.24], [-5.38, 15.34, 14.25], [0.73, 10.47, 14.4], [-4.58, 6.47, 14.49], [-1.53, 10.79, 14.49], [-3.78, 11.11, 14.57], [-6.83, 6.24, 14.72], [-7.43, 8.49, 14.73], [-3.9, 4.32, 14.81], [-1.33, 0.94, 16.11], [-0.85, 12.14, 16.19], [-3.9, 13.74, 16.2], [-2.05, 9.49, 16.28], [-4.77, 15.9, 16.35], [1.33, 11.59, 16.35], [-8.68, 7.7, 16.43], [-4.05, 7.37, 16.51], [2.58, 9.72, 16.52], [-1.72, 14.16, 16.6], [-3.78, 4.23, 17.9], [-1.72, 10.93, 17.98], [-1.0, 2.11, 17.99], [-6.58, 6.61, 18.13], [1.53, 8.63, 18.22], [-4.58, 12.95, 18.22], [0.47, 10.65, 18.31], [-5.11, 15.15, 18.45], [-4.38, 6.33, 18.46], [-2.32, 13.03, 18.54], [1.73, 11.73, 19.84], [-8.68, 7.56, 19.95], [-2.05, 9.89, 19.92], [2.59, 9.56, 20.02], [-1.32, 1.35, 20.08], [-7.43, 5.69, 20.09], [-4.05, 7.78, 20.14], [-2.2, 3.51, 20.22], [-5.25, 5.12, 20.24], [-4.78, 16.32, 20.35], [-2.17, 12.95, 21.66], [1.35, 8.78, 21.74], [0.75, 11.02, 21.71], [-2.31, 6.21, 21.85], [-1.5, 10.81, 21.94], [-4.59, 6.48, 21.95], [-6.84, 6.78, 22.04], [-0.72, 1.92, 22.18], [-4.38, 12.81, 22.17], [-0.84, 8.65, 22.28], [-1.33, 13.87, 23.6], [-3.87, 7.72, 23.72], [2.19, 9.48, 23.73], [-5.13, 5.19, 23.66], [1.36, 11.67, 23.77], [-4.83, 15.86, 23.84], [-2.54, 3.39, 23.78], [-0.95, 11.68, 23.92], [-3.56, 14.02, 23.93], [4.33, 9.85, 23.97], [-11.8, 8.67, 38.16], [-6.0, 14.28, 37.31], [-10.58, 7.81, 35.42], [-4.78, 13.42, 34.48], [-11.8, 8.67, 32.67], [-6.0, 14.28, 31.7], [-10.62, 7.76, 29.85], [-4.76, 13.28, 29.05], [-5.95, 17.13, 27.03], [-6.17, 14.09, 26.76], [-8.75, 12.99, 38.16], [-9.05, 9.97, 37.31], [-7.53, 12.12, 35.42], [-7.83, 9.11, 34.48], [-8.75, 12.99, 32.67], [-9.05, 9.97, 31.7], [-7.55, 12.08, 29.92], [-7.88, 8.99, 29.0], [-8.87, 12.82, 27.2], [-9.3, 9.61, 26.49], [-2.04, 1.77, 38.16], [3.76, 7.38, 37.31], [-0.82, 0.9, 35.42], [-7.22, 15.15, 34.48], [-2.04, 1.77, 32.67], [3.76, 7.38, 31.7], [-0.85, 0.92, 29.91], [-7.33, 15.13, 29.09], [-1.97, 1.9, 27.18], [4.15, 6.64, 25.1], [1.02, 6.08, 38.16], [0.71, 3.06, 37.31], [2.23, 5.22, 35.42], [-10.27, 10.83, 34.48], [1.02, 6.08, 32.67], [0.71, 3.06, 31.7], [2.2, 5.23, 29.91], [-10.37, 10.77, 28.96], [1.11, 6.12, 26.9], [0.93, 2.83, 25.75], [-4.48, 3.49, 38.16], [1.32, 9.1, 37.31], [-3.26, 2.63, 35.42], [2.54, 8.24, 34.48], [-4.48, 3.49, 32.67], [1.32, 9.11, 31.7], [-3.24, 2.69, 29.88], [2.57, 8.3, 28.72], [-4.62, 3.26, 27.1], [1.54, 8.91, 25.62], [-1.42, 7.81, 38.16], [-1.73, 4.79, 37.31], [-0.21, 6.95, 35.42], [-0.51, 3.93, 34.48], [-1.42, 7.81, 32.67], [-1.73, 4.79, 31.7], [-0.22, 6.94, 29.8], [-0.44, 4.03, 28.69], [-1.29, 7.97, 27.01], [-1.7, 4.44, 25.36], [-6.92, 5.22, 38.16], [-1.12, 10.83, 37.31], [-5.7, 4.36, 35.42], [0.1, 9.97, 34.48], [-6.92, 5.22, 32.67], [-1.12, 10.83, 31.7], [-5.64, 4.41, 29.85], [0.09, 9.95, 28.91], [-6.82, 5.33, 27.07], [-1.29, 10.94, 25.73], [-3.87, 9.54, 38.16], [-4.17, 6.51, 37.31], [-2.65, 8.67, 35.42], [-2.95, 5.65, 34.48], [-3.87, 9.54, 32.67], [-4.17, 6.52, 31.7], [-2.64, 8.64, 29.82], [-2.98, 5.64, 28.24], [-3.8, 9.66, 27.04], [-4.53, 6.4, 25.22], [-9.36, 6.95, 38.16], [-3.56, 12.56, 37.31], [-8.14, 6.08, 35.42], [-2.34, 11.7, 34.48], [-9.36, 6.95, 32.67], [-3.56, 12.56, 31.7], [-8.11, 6.06, 29.9], [-2.25, 11.78, 28.73], [-9.46, 6.68, 27.08], [-4.23, 12.68, 25.33], [-6.31, 11.26, 38.16], [-6.61, 8.24, 37.31], [-5.09, 10.4, 35.42], [-5.39, 7.38, 34.48], [-6.31, 11.26, 32.67], [-6.61, 8.24, 31.7], [-5.07, 10.35, 29.92], [-5.36, 7.48, 28.66], [-6.44, 11.0, 27.18], [-7.02, 8.28, 25.55]], "largest_force_eV_per_A": 0.035}, "notes_on_the_results": {"warnings": ["The joined cell has rearranged, moving an atom of Mg in Mg by 1.4 Å, and another search could end elsewhere."]}, "run_times": ["structure search with the learned potential PET-MAD and D3 (300 atoms): 619 s on 16 vCPUs (AMD EPYC).", "r²SCAN+rVV10 potentials and edges of a bulk crystal in our DFT code (40 atoms): 9 s on 16 vCPUs (AMD EPYC).", "HSE06 band edges of a bulk crystal in our DFT code (40 atoms): 116 s on 60 vCPUs (AMD EPYC).", "r²SCAN+rVV10 relaxation of a slab in our DFT code, 5 runs (100 to 300 atoms): 105 to 2,603 s each on 16 vCPUs (AMD EPYC).", "r²SCAN+rVV10 single point of a slab in our DFT code, 2 runs (300 atoms): 514 to 701 s each on 60 vCPUs (AMD EPYC).", "r²SCAN+rVV10 single point of a slab in our DFT code, 3 runs (100 to 200 atoms): 40 to 361 s each on 16 vCPUs (AMD EPYC)."]}